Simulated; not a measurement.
{"material": "I4/mcm Nb₅Si₃(101) on R-3 ZnPtF₆(01-12)", "family": "metals on semiconductors and insulators", "design": {"substrate": "ZnPtF6", "film": "Nb5Si3", "fit": 1}, "method": "One abrupt interface between two stoichiometric slabs in vacuum, at 0 K, with the film strained to the substrate. Indices are on the axes of each space group's standard setting. Each crystal was relaxed beforehand in r²SCAN+rVV10 in VASP. The learned potential PET-MAD ranked its faces and endings, and with D3 chose the arrangement, and but for magnetic metals and some other magnets set the film's thinning and inner displacements and each slab's far face, which DFT holds as they are. r²SCAN+rVV10 in our DFT code (PAW, 480 eV, dipole correction) relaxed up to 6 Å on each side of the interface, and the same atoms of each slab alone, for up to three pairs of endings. The values are those of the pair with the highest work of separation less the cost of its two cuts, which is the potential's less what the bare slabs gain in DFT. Band edges are those of the unstrained bulk crystals in HSE06, plus any spin–orbit shift from r²SCAN in VASP, lined up by the atoms' potentials in each slab's middle, and followed to the interface along any field there.", "check_against_measurements": {"summary": "The barriers were compared with published measurements on 249 pairs, whatever face was measured and with a pair's two barriers related by its measured gap, and were 0.45 eV off for electrons and 0.53 for holes (root mean square), with the largest misses on wide gaps. Their differences between two substrates under one metal beat predicting none, though for electrons only narrowly without the gaps of over 5 eV, but those between two metals on one substrate didn't: they were 0.44 eV off against 0.38, though 70% of those measured at 0.2 eV or more had the right sign. The works were compared with those of 62 pairs, mostly from liquid drops on ceramics or glass and then raised by 28% (the median by which the solid metals' calculated surface energies exceed their liquids' measured surface tensions), and were 0.76 J/m² too high on average, most of all on nitrides, SiC and diamond, and their differences were worse than predicting none (1.04 against 0.54 J/m²). The dipole is unchecked. Where two metals' barriers were calculated to differ by 0.65 eV or more, the measured difference was typically a third of that, so a ranking of metals is the calculation's, and may not hold in real contacts. The 25 electron barriers that were calculated at 0.6 eV or less, with 1.5 eV or more for holes, were 0.5 eV too low on average. About a fifth of the library was added after this comparison: most of its magnets, ordered alloys and semimetals, every crystal of over 24 atoms, and those with Pr, Nd or a noble gas. Eleven electron barriers with those metals, seven of them Cr's, were then 0.77 eV off, or 0.43 without Cr on BN, which was 2.2 eV too low. Three more were stopped unfinished.", "properties": {"electron barrier": {"bar": "missed, with an error in a change of substrate of 0.63 eV, against a bar of 0.40 and 1.31 for predicting no change", "least_change_taken_as_resolved": "0.65 eV"}, "hole barrier": {"bar": "missed, with an error in a change of substrate of 0.80 eV, against a bar of 0.40 and 1.71 for predicting no change", "least_change_taken_as_resolved": "0.8 eV"}}, "failed": {"a barrier's change between two metals on one substrate": "an error of 0.44 eV, against a bar of 0.40 and 0.38 for predicting no change", "work of separation": "an error in a change of 1.04 J/m², against a bar of 0.45 and 0.54 for predicting no change"}}, "known_limit": "Against measurements of liquid metals on crystals with a gap, this method's works of separation did worse than predicting no change. They are those of ideal, clean faces, and can be many times the measured ones, above all on diamond, SiC and nitrides. Our DFT code often warns that a k-mesh, which is shifted off Γ, lacks the crystal's symmetry. For 107 bulk crystals with that warning, the HSE06 gaps were within 0.1 eV of VASP's. Its effect on the slabs is untested.", "warnings": ["Nothing tests how far the two crystals would react in time, or whether this interface could be grown. Other faces, endings or oxygen contents can give very different values."], "caution": "Some of these results are doubtful; see the notes after them.", "substrate": {"formula": "ZnPtF6", "space_group": "R-3", "lattice_lengths_A": [4.885, 4.885, 13.763], "face": "(01-12)", "cells_in_the_ending": 1, "outer_planes_before_relaxing": "F, F₂ at 1.2 Å, ZnPt at 1.8 Å, F₂ at 2.4 Å (the cut goes through a plane of F₂, and leaves it partly filled, with F)", "on_the_relaxed_bare_face": "each element's outermost atom lies at a depth of 0.0 Å for F, 1.7 Å for Pt and 1.9 Å for Zn", "hse06_gap_eV": 4.27, "r2scan_rvv10_gap_without_spin_orbit_coupling_eV": 2.73, "spin_orbit_coupling_included": true, "bare_ionisation_energy_eV": 10.17, "bare_electron_affinity_eV": 5.9}, "film": {"formula": "Nb5Si3", "space_group": "I4/mcm", "lattice_lengths_A": [10.031, 10.031, 5.051], "face": "(101)", "cells_in_the_ending": 1, "outer_planes_before_relaxing": "Nb, Nb at 0.7 Å, NbSi at 1.2 Å, Nb₂Si at 1.5 Å", "on_the_relaxed_bare_face": "each element's outermost atom lies at a depth of 0.0 Å for Nb and 0.7 Å for Si", "note": "The lattice lengths are the unstrained crystal's, and the bare levels the strained film's.", "bare_work_function_eV": 3.75}, "fit": "1 cell of Nb₅Si₃(101) on 2 of ZnPtF₆(01-12), with [11-1] along [20-2-1], in 52.6 Å² and 128 atoms; the film is strained by −2.6% and −4.1% in the plane and +3.6% along its normal", "values": {"electron_barrier_eV": 0.83, "hole_barrier_eV": 3.43, "work_of_separation_J_per_m2": 3.39, "shortest_distance_across_A": 2.03, "interface_dipole_eV": -2.99}, "standard_errors": {}, "definitions": {"electron_barrier_eV": "The substrate's conduction edge less the Fermi level.", "hole_barrier_eV": "The Fermi level less the substrate's valence edge.", "work_of_separation_J_per_m2": "The energy to part the interface into two relaxed slabs, with the film still strained.", "shortest_distance_across_A": "The shortest distance between an atom of the substrate and one of the film.", "interface_dipole_eV": "How far joining raises the film's levels against the substrate's, from where a common vacuum level puts them."}, "search": ["the learned potential PET-MAD, with D3's dispersion, relaxed 96 placings of 3 pairs of endings, and has a work of separation of 3.92 J/m² for this one", "ZnPtF₆ ends, before relaxing and in one cell of its face, in F, F₂ at 1.2 Å, ZnPt at 1.8 Å, F₂ at 2.4 Å (the cut goes through a plane of F₂, and leaves it partly filled, with F)", "Nb₅Si₃ ends, before relaxing and in one cell of its face, in Nb, Nb at 0.7 Å, NbSi at 1.2 Å, Nb₂Si at 1.5 Å"], "other_endings": ["in the same DFT with Nb₅Si₃ ending in NbSi, Nb₂Si at 0.4 Å, Si at 0.8 Å, Nb at 1.2 Å, which ranks 0.25 J/m² behind: electron barrier 1.56 eV, hole barrier 2.71 eV, dipole −3.40 eV and work of separation 3.12 J/m², with a bare work function of 4.07 eV for Nb₅Si₃ and Nb–F nearest across (its joined cell's furthest atom, of F, moved 2.27 Å; less sure, for a rearranged joined cell and the start of a reaction or of mixing)", "in the same DFT with Nb₅Si₃ ending in Nb, NbSi at 0.5 Å, Nb₂Si at 0.8 Å, Si at 1.2 Å, which ranks 0.33 J/m² behind: electron barrier 0.81 eV, hole barrier 3.45 eV, dipole −2.80 eV and work of separation 2.94 J/m², with a bare work function of 3.92 eV for Nb₅Si₃ and Si–F nearest across (its joined cell's furthest atom, of F, moved 2.23 Å; less sure, for a rearranged joined cell and the start of a reaction or of mixing)"], "bonding": "shortest distance across 2.03 Å (Nb–F, the film's atom first); contacts within 1.17 times their covalent radii and 0.7 Å of both atoms' shortest: Nb–F 19.0 per nm² at 2.03–2.26 Å", "structure": {"cell_A": [[4.885, 5.385, 0.0], [-4.885, 5.385, 0.0], [0.0, 0.0, 44.8]], "symbols": "F F F Zn Pt F F F F F F Zn Pt F F F F F F Zn Pt F F F F F F Zn Pt F F F F F F Zn Pt F F F F F F Zn Pt F F F F F F Zn Pt F F F F F F Zn Pt F F F F F F Zn Pt F F F F F F Zn Pt F F F Si Nb Nb Si Nb Si Nb Nb Si Nb Nb Si Nb Si Nb Nb Si Nb Nb Si Nb Si Nb Nb Si Nb Nb Si Nb Si Nb Nb Si Nb Nb Si Nb Si Nb Nb Si Nb Nb Si Nb Si Nb Nb", "substrate_atoms": 80, "positions_from_the_learned_potential_A": [[3.17, 4.91, 6.56], [-4.01, 5.69, 7.74], [1.58, 3.0, 7.72], [0.08, 1.94, 8.47], [2.44, 4.66, 8.29], [-1.6, 6.34, 8.84], [-0.87, 9.02, 8.82], [1.68, 4.38, 10.11], [0.84, 1.69, 10.26], [-1.56, 7.8, 11.39], [4.09, 5.15, 11.4], [2.43, 4.13, 11.96], [0.01, 1.43, 12.0], [0.8, 3.12, 12.56], [-3.3, 5.85, 12.58], [-0.79, 6.57, 13.76], [3.23, 3.89, 13.82], [0.85, 4.62, 15.0], [1.64, 1.96, 15.01], [0.0, 0.95, 15.59], [2.44, 3.65, 15.59], [3.24, 5.33, 16.17], [-0.85, 8.06, 16.18], [1.65, 3.4, 17.36], [-4.09, 6.11, 17.43], [-1.59, 6.83, 18.6], [-0.8, 9.56, 18.62], [2.46, 3.2, 19.12], [0.01, 0.49, 19.2], [0.86, 2.13, 19.78], [1.58, 4.89, 19.77], [-1.03, 5.55, 20.83], [-1.61, 8.14, 20.93], [0.75, 3.41, 21.9], [-1.92, 5.12, 23.27], [-3.39, 5.65, 22.03], [2.42, 2.74, 22.65], [3.72, 4.27, 24.78], [-0.73, 7.46, 23.44], [1.52, 3.09, 24.48], [-1.72, 4.91, 6.56], [0.87, 5.69, 7.74], [1.58, 8.38, 7.72], [0.08, 7.33, 8.47], [-2.44, 4.66, 8.29], [3.28, 6.34, 8.84], [-0.87, 3.64, 8.82], [-3.21, 4.38, 10.11], [0.84, 7.07, 10.26], [-1.56, 2.42, 11.39], [-0.8, 5.15, 11.4], [-2.45, 4.13, 11.96], [0.01, 6.82, 12.0], [0.8, 8.5, 12.56], [1.59, 5.85, 12.58], [-0.79, 1.19, 13.76], [-1.65, 3.89, 13.82], [-4.03, 4.62, 15.0], [1.64, 7.35, 15.01], [0.0, 6.34, 15.59], [-2.44, 3.65, 15.59], [-1.64, 5.33, 16.17], [-0.85, 2.68, 16.18], [1.65, 8.79, 17.36], [0.79, 6.11, 17.43], [3.3, 6.83, 18.6], [-0.8, 4.18, 18.62], [-2.43, 3.16, 19.17], [-0.01, 5.87, 19.16], [0.81, 7.57, 19.71], [-3.29, 4.91, 19.96], [4.47, 5.77, 21.16], [-2.03, 3.0, 21.45], [0.65, 9.55, 23.01], [1.04, 6.27, 22.01], [-0.26, 4.89, 22.49], [2.44, 7.19, 22.94], [-0.82, 2.56, 23.83], [-3.83, 6.07, 24.74], [1.99, 5.85, 24.37], [-3.85, 5.26, 38.24], [3.38, 5.73, 38.05], [-2.2, 3.34, 38.14], [2.52, 3.28, 38.11], [-1.51, 6.2, 37.73], [0.99, 6.73, 37.73], [0.34, 2.15, 37.23], [-0.16, 8.85, 36.68], [-0.74, 4.22, 36.09], [1.79, 4.74, 35.94], [2.52, 7.69, 35.8], [-2.32, 7.69, 35.77], [-3.08, 5.24, 35.54], [4.16, 5.69, 35.36], [-0.19, 6.47, 34.94], [0.41, 2.42, 34.27], [0.95, 8.56, 33.88], [3.3, 3.67, 33.66], [2.59, 6.61, 33.47], [-2.33, 6.61, 33.44], [-1.58, 4.15, 33.26], [0.95, 4.67, 33.04], [-4.46, 5.39, 32.63], [-0.18, 6.76, 31.98], [-0.72, 2.1, 31.56], [1.82, 2.61, 31.34], [2.53, 5.53, 31.13], [-2.31, 5.53, 31.13], [1.82, 8.46, 30.93], [-0.71, 8.97, 30.69], [-0.17, 4.32, 30.34], [-4.47, 5.72, 29.69], [0.97, 6.42, 29.22], [-1.56, 6.94, 29.0], [2.57, 4.43, 28.78], [-2.33, 4.5, 28.86], [-1.58, 2.08, 28.67], [0.99, 2.44, 28.28], [0.48, 8.65, 27.92], [-0.17, 4.57, 27.4], [4.21, 5.47, 27.16], [-3.05, 5.77, 26.71], [2.6, 3.33, 26.32], [-2.26, 3.39, 26.31], [1.85, 6.33, 26.4], [-0.66, 6.79, 26.3], [-0.09, 2.17, 25.78], [0.53, 8.54, 24.78]], "relaxed_positions_A": [[3.17, 4.91, 6.56], [-4.01, 5.69, 7.74], [1.58, 3.0, 7.72], [0.08, 1.94, 8.47], [2.44, 4.66, 8.29], [-1.6, 6.34, 8.84], [-0.87, 9.02, 8.82], [1.68, 4.38, 10.11], [0.84, 1.69, 10.26], [-1.56, 7.8, 11.39], [4.09, 5.15, 11.4], [2.43, 4.13, 11.96], [0.01, 1.43, 12.0], [0.8, 3.12, 12.56], [-3.3, 5.85, 12.58], [-0.79, 6.57, 13.76], [3.23, 3.89, 13.82], [0.85, 4.62, 15.0], [1.64, 1.96, 15.01], [0.0, 0.95, 15.59], [2.44, 3.65, 15.59], [3.24, 5.33, 16.17], [-0.85, 8.06, 16.18], [1.65, 3.4, 17.36], [-4.09, 6.11, 17.43], [-1.59, 6.83, 18.6], [-0.8, 9.56, 18.62], [2.46, 3.19, 19.15], [0.04, 0.46, 19.23], [0.88, 2.13, 19.79], [1.58, 4.89, 19.72], [-0.98, 5.55, 20.82], [-1.58, 8.16, 20.93], [0.8, 3.54, 21.95], [-1.92, 4.98, 23.24], [-3.48, 5.61, 22.19], [2.42, 2.71, 22.65], [3.7, 4.22, 24.77], [-0.77, 7.32, 23.4], [1.51, 3.04, 24.43], [-1.72, 4.91, 6.56], [0.87, 5.69, 7.74], [1.58, 8.38, 7.72], [0.08, 7.33, 8.47], [-2.44, 4.66, 8.29], [3.28, 6.34, 8.84], [-0.87, 3.64, 8.82], [-3.21, 4.38, 10.11], [0.84, 7.07, 10.26], [-1.56, 2.42, 11.39], [-0.8, 5.15, 11.4], [-2.45, 4.13, 11.96], [0.01, 6.82, 12.0], [0.8, 8.5, 12.56], [1.59, 5.85, 12.58], [-0.79, 1.19, 13.76], [-1.65, 3.89, 13.82], [-4.03, 4.62, 15.0], [1.64, 7.35, 15.01], [0.0, 6.34, 15.59], [-2.44, 3.65, 15.59], [-1.64, 5.33, 16.17], [-0.85, 2.68, 16.18], [1.65, 8.79, 17.36], [0.79, 6.11, 17.43], [3.3, 6.83, 18.6], [-0.8, 4.18, 18.62], [-2.4, 3.12, 19.27], [-0.02, 5.86, 19.15], [0.77, 7.57, 19.67], [-3.26, 4.83, 20.03], [4.5, 5.75, 21.2], [-1.92, 2.92, 21.33], [0.59, 9.42, 22.98], [1.08, 6.31, 21.89], [-0.2, 5.06, 22.57], [2.52, 7.14, 22.86], [-0.77, 2.47, 23.79], [-3.86, 6.0, 24.67], [1.98, 5.82, 24.27], [-3.84, 5.23, 38.26], [3.38, 5.7, 38.07], [-2.2, 3.31, 38.16], [2.52, 3.25, 38.13], [-1.51, 6.17, 37.75], [1.0, 6.69, 37.75], [0.35, 2.12, 37.25], [-0.15, 8.82, 36.7], [-0.74, 4.19, 36.11], [1.8, 4.71, 35.96], [2.52, 7.65, 35.82], [-2.32, 7.66, 35.79], [-3.07, 5.2, 35.56], [4.16, 5.66, 35.38], [-0.19, 6.44, 34.96], [0.41, 2.39, 34.29], [0.96, 8.53, 33.9], [3.31, 3.64, 33.68], [2.6, 6.58, 33.49], [-2.33, 6.58, 33.46], [-1.58, 4.12, 33.28], [0.96, 4.63, 33.06], [-4.46, 5.36, 32.65], [-0.18, 6.73, 32.0], [-0.71, 2.07, 31.58], [1.83, 2.57, 31.36], [2.54, 5.5, 31.15], [-2.3, 5.5, 31.15], [1.83, 8.43, 30.95], [-0.71, 8.93, 30.68], [-0.17, 4.28, 30.33], [-4.46, 5.69, 29.71], [0.97, 6.38, 29.23], [-1.57, 6.9, 29.01], [2.58, 4.4, 28.76], [-2.33, 4.46, 28.84], [-1.59, 2.04, 28.7], [0.98, 2.43, 28.31], [0.45, 8.63, 27.95], [-0.17, 4.56, 27.41], [4.22, 5.46, 27.16], [-3.04, 5.76, 26.69], [2.57, 3.28, 26.3], [-2.25, 3.35, 26.32], [1.89, 6.31, 26.36], [-0.65, 6.78, 26.28], [-0.08, 2.14, 25.76], [0.52, 8.49, 24.83]], "largest_force_eV_per_A": 0.025}, "notes_on_the_results": {"warnings": ["ZnPtF₆'s bare levels, and so the dipole, are those of its partly filled plane, and may be far from a real surface's. So may the line-up, where the crystals hardly bond.", "The joined cell has rearranged, moving an atom of F in ZnPtF₆ by 2.5 Å, and another search could end elsewhere.", "The crystals have begun to react or mix, and the values include that. These atoms have lost at least half of their shortest bonds to their own crystal, and are bonded to the other: 2 F of ZnPtF₆ (from Zn to Nb) and 2 F of ZnPtF₆ (from Pt to Nb)."]}, "run_times": ["structure search with the learned potential PET-MAD and D3 (128 atoms): 520 s on 16 vCPUs (Intel Xeon).", "r²SCAN+rVV10 potentials and edges of a bulk crystal in our DFT code (8 atoms): 7 s on 16 vCPUs (AMD EPYC).", "HSE06 band edges of a bulk crystal in our DFT code (8 atoms): 16 s on 16 vCPUs (Intel Xeon).", "r²SCAN+rVV10 relaxation of a slab in our DFT code, 7 runs (48 to 128 atoms): 54 to 420 s each on 16 vCPUs (AMD EPYC, Intel Xeon).", "r²SCAN+rVV10 single point of a slab in our DFT code, 3 runs (128 atoms): 208 to 390 s each on 60 vCPUs (Intel Xeon).", "r²SCAN+rVV10 single point of a slab in our DFT code, 4 runs (48 to 80 atoms): 46 to 164 s each on 16 vCPUs (AMD EPYC, Intel Xeon)."]}